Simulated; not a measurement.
{"reaction": "Ni(tmeda)Cl2 + Si2H6 → NiH(tmeda)Cl + SiH3SiH2Cl", "what": "Exchange of ligands in the gas: Cl on Ni changes places with H on the Si of Si2H6.", "abbreviations": {"tmeda": "tetramethylethylenediamine, C6H16N2"}, "about": "One reaction of two uncharged molecules in the gas. The first is a precursor for atomic layer or chemical vapour deposition, a fragment of one or the product of its earlier exchanges, and the other a co-reactant, etchant, by-product or radical that it may meet. Such reactions run where doses overlap, and are only analogues of those on a surface. The reaction was listed by rule, so the same pair may react faster in another way, and its molecules may never have been made. Each is taken as a monomer, though some, such as BH3 and many of Al's, dimerise. Formulas show which atoms are joined, and no multiple bonds.", "method": {"program": "PySCF 2.15.1, in Gaussian basis sets with density fitting. Elements beyond Kr have scalar-relativistic core potentials, and lighter ones no relativity.", "search": "The learned potential OrbMol-v2 searched each molecule's shapes, conformers and spins. It sought the path from random guesses with the bonds half made, and by drawing the free molecules together, and followed each saddle down on both sides. Isomers of one complex are taken to interconvert freely.", "structures": "The lowest few forms of each molecule and the lowest path's saddles were relaxed in ωB97X-D3(BJ), in def2-TZVP with def2-SVP on C and H. So were that path's intermediates, and the reactants' complex and the deepest one where the potential binds them by over 34 kJ/mol, in one whole spin. That functional also gave the harmonic vibrations (by finite differences), the dipoles, the Mayer bond orders and the Hirshfeld charges, whose free atoms are spherical, spin-restricted Hartree–Fock ones. A structure that is marked as repeated is ωB97X-V's instead, as are its vibrations.", "energies": "Single points on those structures in def2-TZVPD, with no counterpoise correction. ωB97M-V is the main method, and each molecule has the spin that is lowest in it. Open shells are unrestricted, and so is a singlet saddle, pair's complex or molecule with a partly filled d shell, where ωB97X-D3(BJ) finds that lower. Those states were tested for stability only in that functional, from which the others start. The d⁰ molecules of Cr, Ru and Os were tested too, unless a doubt says otherwise, but are taken as open shells only where all four functionals prefer that by 8 kJ/mol or more, since exact exchange favours it. Other singlet molecules are restricted and untested. r²SCAN has no exact exchange, and usually puts barriers too low. Spin–orbit coupling is left out, but for the levels of free O, OH and halogen atoms, which are from separate first-order PBE0 runs in our DFT code.", "thermal_terms": "Ideal gases at 1 bar, of rigid rotors with unscaled harmonic vibrations, each in one conformer. The entropy of modes under about 100 cm⁻¹ is damped by Grimme's formula. All the methods share these terms.", "rates": "Transition-state theory from the free reactants over each saddle, with Eckart's tunnelling. That is in series with their meeting, as hard spheres 5 Å across, and with the products' parting, by detailed balance with such a meeting (or for a single product, with its falling apart at kT/h). They're forward rates, in the limit of high pressure, with any complex in a steady state. An error of 10 kJ/mol changes one eightfold at 300 °C. The shared entropies' error can be tenfold too, and isn't in the spread."}, "known_errors": ["Against measurements on small molecules, ωB97M-V missed three of our five marks. Its reaction enthalpies are off by 7 kJ/mol on average (8%) in 27 cases with no transition metal, which passed, and by 20 (24%) in 14 with one, which missed. Its 16 rates of abstraction are off threefold on average, which passed. Its 12 other rates are off twentyfold, and their changes between like cases by 106%, which missed. The worst are its only two of transition metals: Ti(NMe2)4 with NH3 is ten million times too slow, for no known reason, and Fe(CO)4 with H2, which changes spin, 20,000 times too fast. Its 20 activation energies are off by 7 kJ/mol (42%), which missed. In that order CCSD(T), which lacks that Ti case, is off by 6%, 16%, elevenfold, eightfold and 21%. Four more cases have no calculated rate. Nearly all the rates are of silanes and germanes, and none is of Mo, W, Ru, Rh or Ir, nor of an exchange between centres, a silylation, an addition to an oxo or a transfer of O.", "In 47 random cases with a rate, most of them small, a separate search from other random starts gave one over ten times higher in 1 (2%), by 300,000 times, and over ten times lower in 2.", "DFT refines only the potential's lowest saddle for a stage, unless that fails. "], "molecules": {"Ni(tmeda)Cl2": {"spin": "triplet", "reacting_bonds": ["Ni–Cl 2.21 Å, order 0.83"], "charges_e": ["Ni +0.28"], "dipole_D": 8.09, "symmetry_number": 2}, "Si2H6": {"spin": "singlet", "reacting_bonds": ["Si–H 1.49 Å, order 0.95"], "charges_e": ["Si +0.20"], "dipole_D": 0.0, "symmetry_number": 6}, "NiH(tmeda)Cl": {"spin": "triplet", "other_spins_over_it_kJ_mol": {"singlet": {"ωB97M-V": 5.5, "PW6B95-D3(BJ)": 1.2, "PBE0-D3(BJ)": 8.5, "r²SCAN-D4": -13.3}}, "reacting_bonds": ["Ni–H 1.56 Å, order 0.90"], "charges_e": ["Ni +0.18"], "dipole_D": 7.26, "symmetry_number": 1}, "SiH3SiH2Cl": {"spin": "singlet", "reacting_bonds": ["Si–Cl 2.06 Å, order 1.11"], "charges_e": ["Si +0.25"], "dipole_D": 1.44, "symmetry_number": 1}}, "reaction_enthalpy_at_298_K_kJ_mol": {"ωB97M-V": 82.7, "PW6B95-D3(BJ)": 86.1, "PBE0-D3(BJ)": 84.0, "r²SCAN-D4": 81.7, "range": "4.4 kJ/mol, 5% of their mean size", "signs": "agree"}, "of_which_zero_point_kJ_mol": -2.1, "reaction_entropy_at_298_K_J_mol_K": 24.8, "ωB97M-V_reaction_free_energy_at_1_bar_kJ_mol": {"100 °C": 73.5, "200 °C": 71.0, "300 °C": 68.6, "400 °C": 66.2}, "paths": [{"whole_spin": "triplet", "tries": 176, "path": "The lowest found. A lower one may exist.", "stages": [{"saddle_between": "the reactants' complex and the products' complex, by descents on the potential, whose saddle is like this one", "imaginary_mode_cm-1": "180i", "enthalpy_over_the_free_reactants_at_298_K_kJ_mol": {"ωB97M-V": 77.3, "PW6B95-D3(BJ)": 66.6, "PBE0-D3(BJ)": 69.4, "r²SCAN-D4": 66.6, "range": "10.7 kJ/mol, 15% of their mean size", "signs": "agree"}, "of_which_zero_point_kJ_mol": 5.4, "entropy_at_298_K_J_mol_K": -179.8, "parting": ["Ni–Cl 2.44 Å, order 0.40", "Si–H 1.67 Å, order 0.49"], "forming": ["Ni–H 1.67 Å, order 0.41", "Si–Cl 2.27 Å, order 0.74"], "other_bonds_between_the_two": ["Ni–Si 2.85 Å, order 0.18"], "charge_on_the_first_reactants_atoms_e": 0.17, "spin_on_them": 1.89, "structure_Å": "Ni 0.00 0.00 0.00; C -0.83 -0.78 -2.78; H -1.67 -1.34 -2.34; H -1.13 0.27 -2.88; H -0.59 -1.20 -3.78; N 0.34 -0.88 -1.88; C 0.67 -2.30 -1.67; H 0.82 -2.81 -2.65; H 1.57 -2.39 -1.06; H -0.15 -2.79 -1.13; C 1.49 -0.15 -2.46; H 2.05 -0.80 -3.15; H 1.10 0.69 -3.05; C 2.41 0.37 -1.37; H 3.26 0.91 -1.82; H 2.81 -0.47 -0.78; N 1.68 1.24 -0.43; C 1.28 2.51 -1.05; H 0.75 3.12 -0.31; H 0.59 2.34 -1.89; H 2.16 3.07 -1.41; C 2.53 1.53 0.74; H 2.80 0.59 1.24; H 3.44 2.08 0.44; H 1.96 2.14 1.46; Cl -2.24 -0.90 0.36; Cl 1.09 -1.34 1.44; Si -2.52 1.33 0.06; H -1.03 1.14 -0.65; H -2.71 2.29 -1.09; H -3.96 1.11 0.40; Si -1.47 2.32 1.88; H -0.88 3.64 1.51; H -2.31 2.51 3.09; H -0.32 1.43 2.24"}]}], "rates": {"°C": [100, 200, 300, 400], "log10_rate_constant_cm3_per_molecule_and_s": {"ωB97M-V": [-26.7, -24.3, -22.8, -21.6], "PW6B95-D3(BJ)": [-25.2, -23.1, -21.8, -20.8], "PBE0-D3(BJ)": [-25.6, -23.5, -22.0, -21.0], "r²SCAN-D4": [-25.2, -23.1, -21.8, -20.8], "range": [1.5, 1.2, 1.0, 0.8]}, "ωB97M-V_log10_chance_per_collision": [-17.2, -14.9, -13.3, -12.3], "ωB97M-V_limited_at_300_°C_by": "a saddle", "ωB97M-V_tunnelling_factor_at_the_highest_saddle": [1.0, 1.0, 1.0, 1.0]}, "doubts": ["Some of these results are doubtful; see the notes after them."], "notes_on_the_results": {"doubts": ["NiH(tmeda)Cl is lower as a singlet in r²SCAN-D4 (13 kJ/mol), but every method's values are for the triplet."]}, "run_times": ["search over shapes, conformers and spins, with the learned potential OrbMol-v2, 2 runs (27 atoms): 116 to 150 s each on 16 vCPUs (AMD EPYC).", "ωB97X-D3(BJ) relaxations and vibrations, and single points in four functionals, in PySCF, 2 runs (27 atoms): 5,144 to 5,583 s each on 16 vCPUs (AMD EPYC, Intel Xeon).", "search over shapes, conformers and spins, with the learned potential OrbMol-v2, 2 runs (8 atoms): 12 to 16 s each on 4 vCPUs (Intel Xeon).", "ωB97X-D3(BJ) relaxations and vibrations, and single points in four functionals, in PySCF, 2 runs (8 atoms): 60 to 114 s each on 4 vCPUs (AMD EPYC, Intel Xeon).", "search for a reaction's path, with the learned potential OrbMol-v2, 2 runs (35 atoms): 1,461 to 1,606 s each on 16 vCPUs (Intel Xeon).", "ωB97X-D3(BJ) saddle search and vibrations, and single points in four functionals, in PySCF (35 atoms): 6,982 s on 32 vCPUs (AMD EPYC).", "ωB97X-D3(BJ) relaxation of a complex, its vibrations, and single points in four functionals, in PySCF (35 atoms): 8,510 s on 32 vCPUs (Intel Xeon).", "ωB97X-V relaxation of a complex, its vibrations, and single points in four functionals, in PySCF (35 atoms): 14,718 s on 32 vCPUs (AMD EPYC)."]}